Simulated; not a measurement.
{"film": "amorphous In–Ga–Zn oxide (In:Ga:Zn = 5:1:6)", "defect": "one F in place of an O", "series": "F atoms in place of O in amorphous In–Ga–Zn oxide (In:Ga:Zn = 5:1:6), from site to site", "method": "Plane-wave PAW DFT in our DFT code, at the one k-point (¼, ¼, ¼) and at the film's own fixed lattice. r²SCAN found the structures, with the middle of a smooth cutoff at 330 eV in the searches and then at 540 eV. HSE06, DD-PBE0 and HISS are single points at those structures, at 510 eV. DD-PBE0 has 1/ε∞ = 0.256 of exact exchange, by the film's calculated ε∞, and HISS is a double range-separated hybrid. An even number of electrons was relaxed without spin, and then tested for a lower magnetic state in r²SCAN, but not in the hybrids. \"HSE06, relaxed\" is no single point, but has each structure converged again in HSE06. At each charge DFT relaxed starting structures about the site. Where a first round of those gave a form of the wanted sort, with an even number of electrons, a learned potential proposed more. The lowest form of that sort was taken, which needn't be the lowest in the cell. Where hops were searched, it then settled, step by step, into any lower minimum that it reaches with its charge kept, either over less than 0.2 eV or, if that minimum is no hop away, by a way no higher than its lowest hop. The film wasn't annealed about it. At +1 it's the ion F⁻ at the chosen O's site, or within 2.5 Å of it. At −1, r²SCAN searched for a form that traps two further electrons on metals, of which one lies within 4.2 Å of that site or of the ion. Where there is none, or the level (+1/−1) lies over the conduction edge, it's a shallow donor as far as this search shows, and any such trap is at most metastable. Its starts had the ion at or beside its site, so that form and level are for an ion that has had no time to diffuse away. Parting into a neutral vacancy and a distant ion is often lower, and is estimated apart, where both were calculated. That adds the vacancy's formation energy to that of the added ion that is its cell's lowest in r²SCAN, with no interaction or barrier. Charge 0 wasn't searched, since all three traps of one electron that we tested gave it to the band in a larger cell. A hop moves the defect by over 1.5 Å, or changes which anions are bonded to each other. It keeps its charge all the way, and in r²SCAN has a barrier back of at least 0.15 eV. Ways on which the charge leaves for a band weren't aimed at, and don't count. A move of under 2.5 Å counts only if the ion both loses a metal and gains one. Changing places with an O was hardly searched. A hop may only cross the void that it's in, and leaving that can take several times as much, so the lowest doesn't show how mobile it is. Its hops were aimed at places between the film's atoms. Most leave its own site vacant, though an O may move in. Those by way of a second vacancy, which may be far lower, weren't searched. A hop's barrier is r²SCAN's highest saddle over the start, with no zero-point energy or correction for images. Where it has several, those within 0.1 eV of that one were tested too, and some lower ones, as where its prefactor is large. Its rate adds the waiting time over any of them that lengthens the wait by a quarter or more in some method. An untested one may still be the slowest. A rate is along that one way, and counts no time in any minimum but the start. A hop's end may fall further. A single hop may be undone, so these aren't the activation energies of diffusion. Climbing-image nudged elastic bands (NEBs) ran towards the likeliest neighbouring minima. A saddle was sought at each hump, and any that converged was relaxed down both sides, until saddles, or NEBs with no hump, joined the two ends, or a few rounds had run. The lowest hops found are given, with each sort of end in turn. Rates are from harmonic transition-state theory with quantum modes and no thermal expansion, times Skodje and Truhlar's tunnelling factor for a parabolic barrier. A prefactor is one saddle's rate divided by exp(−barrier/kT), so it includes the zero-point energy, which the barrier leaves out. Every method's rate has r²SCAN's prefactor, in which any other mode within 15 cm⁻¹ of zero counts as 15. The modes are the whole cell's, at the lower cutoff. Structures and charges are r²SCAN's. A way that was still unjoined after a few rounds of NEBs was dropped, unless those put it under every joined hop, in which case more were run. In, Ga and Zn count as bonded to O, F or N within 2.65, 2.35 and 2.5 Å, and to Cl within 0.35 more. Two anions are bonded within 2.1 Å, or 2.3 with Cl. A metal's count of O leaves out an added O₂. Its bond to O is broken or made if it passes that length by 0.15 Å on both sides.", "film's_making": "The film is modelled by 7 cubic, periodic and stoichiometric cells of 162 atoms, with no surface and no hydrogen of their own. A learned potential cooled each from a melt, at 10 K/ps from 1,900 to 700 K, at no pressure. 1 more of this film's cells was dropped for beginning to crystallise. r²SCAN relaxed the cells to zero pressure, though a cube keeps a shear stress of about 1 GPa, and aged them: it put a vacancy (neutral, and +2) or a proton at each O, or a hydride beside each metal atom, relaxed, undid that and relaxed again, and kept any form that was over 0.04 eV lower with no O–O or metal–metal bond. A wider search can still find lower ones. A sputtered or ALD film isn't made so, and its structure may differ.", "known_errors": "At 14 sites of seven such defects in two compositions, r²SCAN's search was repeated with about twice the starts and paths. Two, of F and Cl in an O's place, found lower starts and hadn't ended. Of the others' 14 lowest barriers, eight stayed within 0.05 eV, and six fell, by 3 to 23%, so a lower hop is often missed. Converged again in cells four times as large, in r²SCAN at the lower cutoff, 13 barriers moved by 0.06 eV (root mean square; 4% of their mean), and one of them by about 20%. Another, which moves 26 atoms, didn't converge there. At the same structures, 94 r²SCAN barriers, none of them O₂'s, differed in VASP by 0.05 eV (root mean square; 4% of their mean), and the oxide ion's by 9%. Against the RPA at the same structures, 131 barriers of F, Cl, N₂ and the oxide ion differed by 8% in r²SCAN, 4% in HSE06, 5% in DD-PBE0 and 14% in HISS (root mean squares, over their mean of 1.3 eV). These defects' prefactors weren't tested, and nor was the harmonic approximation.", "lab_check": "We know of no measured barrier or rate that is surely this defect's, so these values are unchecked.", "cell": {"atoms": "In30 Ga6 Zn36 O90", "side_Å": 12.66, "film's_density_g/cm³": 6.14}, "site": "cell 1, site 137 (InZn3), an O that was chosen at random, apart from its cell's others", "charges": [{"charge": "+1", "start": {"it_is": "a fluoride ion", "its_anions": [{"atom": "F", "its_metals_(and_how_many_O_each_has)": "Zn at 2.00 Å (4 O), In at 2.19 Å (5 O), Zn at 2.19 Å (4 O), Zn at 2.46 Å (4 O)", "Bader_charge_e": -0.8}]}, "search": "18 relaxations at neighbouring places, 11 NEBs and 14 saddles, some of which may be the same", "hops": [{"hop": "F moves to another place", "its_move_Å": 4.53, "its_metals": {"kept": "none", "lost": "InZn3", "gained": "GaZn2"}, "from_its_site_at_the_start_and_the_end_Å": [0.2, 4.4], "an_O_ends_within_1_Å_of_where_it_was": false, "saddles_on_the_way": 1, "film's_change": {"furthest_move": "F by 4.53 Å", "move_over_0.5_Å": "1 F"}, "saddle": {"its_unstable_mode_moves_most": "F", "its_anions": [{"atom": "F", "its_metals_(and_how_many_O_each_has)": "Zn at 2.03 Å (4 O), In at 2.18 Å (5 O)", "Bader_charge_e": -0.81}], "atoms_within_3.5_Å_of_the_moving_F_xyz": "F 0.00 0.00 0.00; Zn -1.06 1.23 -1.22; In 1.91 -0.95 0.45; O -0.01 -2.37 0.36; O 0.49 2.36 -0.49; Ga -1.36 -1.55 1.43; Zn 1.10 1.92 1.38; O -2.20 -0.42 -1.39; O 1.61 0.22 2.17; O 2.54 0.54 -1.06; O -2.46 -0.09 1.38; In -1.02 -2.17 -1.50; O 0.82 -2.13 -2.52; Zn 2.33 -0.83 -2.45", "imaginary_wavenumber_cm⁻¹": 102}, "end": {"it_is": "a fluoride ion", "its_anions": [{"atom": "F", "its_metals_(and_how_many_O_each_has)": "Ga at 2.00 Å (4 O), Zn at 2.01 Å (4 O), Zn at 2.26 Å (4 O)", "Bader_charge_e": -0.81}]}, "end_over_the_start_eV": {"r²SCAN": 1.64, "HSE06": 1.73, "DD-PBE0": 1.74, "HISS": 1.91, "HSE06, relaxed": 1.73}, "barrier_eV": {"r²SCAN": 1.93, "HSE06": 2.01, "DD-PBE0": 2.02, "HISS": 2.17, "HSE06, relaxed": 2.02}, "barrier's_range_across_methods": {"eV": 0.24, "percent_of_their_mean": 12}, "zero-point_change_eV": -0.02, "rates": {"100 °C": {"prefactor_THz": 4.8, "log10_of_the_rate_per_second": {"r²SCAN": -13.4, "HSE06": -14.4, "DD-PBE0": -14.6, "HISS": -16.7, "HSE06, relaxed": -14.6}, "range_in_decades": 3.3}, "250 °C": {"prefactor_THz": 4.4, "log10_of_the_rate_per_second": {"r²SCAN": -6.0, "HSE06": -6.7, "DD-PBE0": -6.8, "HISS": -8.3, "HSE06, relaxed": -6.8}, "range_in_decades": 2.4}, "400 °C": {"prefactor_THz": 4.3, "log10_of_the_rate_per_second": {"r²SCAN": -1.8, "HSE06": -2.4, "DD-PBE0": -2.5, "HISS": -3.6, "HSE06, relaxed": -2.5}, "range_in_decades": 1.8}}}], "barriers_of_the_other_hops_that_were_found,_in_r²SCAN_at_the_lower_cutoff_eV": [2.08, 2.4, 3.15, 3.15]}], "note_on_the_runs": "A run of rough relaxations has up to four, with the time of all and the steps of the longest.", "run_times": ["rough r²SCAN relaxations of a search, in our DFT code, 5 runs (162 atoms): 333 to 1,277 s each on 4 vCPUs (AMD EPYC, Intel Xeon).", "rough r²SCAN bands, with their saddles and descents, in our DFT code, 11 runs (162 atoms): 1,014 to 9,545 s each on 4 vCPUs (AMD EPYC, Intel Xeon).", "r²SCAN saddle search and single point, in our DFT code (162 atoms): 302 s on 8 vCPUs (Intel Xeon).", "single points in HSE06, DD-PBE0, HISS, with the search for lower states, in our DFT code, 2 runs (162 atoms): 41 to 47 s each on one H100.", "HSE06 saddle search and single point, in our DFT code (162 atoms): 28 s on one H100.", "r²SCAN relaxation and single point, in our DFT code (162 atoms): 190 s on 8 vCPUs (AMD EPYC).", "HSE06 relaxation and single point, in our DFT code (162 atoms): 23 s on one H100.", "the whole cell's rough r²SCAN force constants, by finite differences, in our DFT code, 2 runs (162 atoms): 193 to 196 s each on one H100."]}